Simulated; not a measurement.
{"material": "P4₁2₁2 TeO₂(110) on I4₁/a CaMoO₄(112)", "family": "junctions of semiconductors and insulators", "design": {"substrate": "CaMoO4", "film": "TeO2", "fit": 1}, "method": "One abrupt interface between two stoichiometric slabs in vacuum, at 0 K, with the film strained to the substrate. Indices are on the axes of each space group's standard setting. Each crystal was relaxed beforehand in r²SCAN+rVV10 in VASP. The learned potential PET-MAD ranked its faces and endings, and with D3 chose the arrangement, and but for magnetic metals and some other magnets set the film's thinning and inner displacements and each slab's far face, which DFT holds as they are. r²SCAN+rVV10 in our DFT code (PAW, 480 eV, dipole correction) relaxed up to 6 Å on each side of the interface, and the same atoms of each slab alone, for up to three pairs of endings. The values are those of the pair with the highest work of separation less the cost of its two cuts, which is the potential's less what the bare slabs gain in DFT. Band edges are those of the unstrained bulk crystals in HSE06, plus any spin–orbit shift from r²SCAN in VASP, lined up by the atoms' potentials in each slab's middle, and followed to the interface along any field there.", "check_against_measurements": {"summary": "The valence offsets were compared with published measurements on 103 pairs, whatever face was measured, and the conduction offsets on 40, many of them derived from measured gaps. They were 0.91 and 0.93 eV off (root mean square). Half of the valence offsets were within 0.38 eV, but 19 missed by over 1 eV, and the worst by 3.9 eV. Sorted afterwards, those with a face that is said to be made neutral by a partly filled plane, or with a warning of a field, did no better than predicting no change, and those with a gap of over 6 eV were about 1.2 eV off. The work and the dipole are unchecked. About a fifth of the library was added after this comparison: most of its magnets, ordered alloys and semimetals, every crystal of over 24 atoms, and those with Pr, Nd or a noble gas.", "properties": {"valence offset": {"bar": "missed, with a mean error in a change of 0.92 eV, against a bar of 0.35 and 1.76 for predicting no change", "least_change_taken_as_resolved": "0.95 eV"}, "conduction offset": {"bar": "missed, with a mean error in a change of 0.70 eV, against a bar of 0.35 and 1.42 for predicting no change", "least_change_taken_as_resolved": "0.95 eV"}}}, "known_limit": "Our DFT code often warns that a k-mesh, which is shifted off Γ, lacks the crystal's symmetry. For 107 bulk crystals with that warning, the HSE06 gaps were within 0.1 eV of VASP's. Its effect on the slabs is untested.", "warnings": ["Nothing tests how far the two crystals would react in time, or whether this interface could be grown. Other faces, endings or oxygen contents can give very different values."], "caution": "Some of these results are doubtful; see the notes after them.", "substrate": {"formula": "CaMoO4", "space_group": "I4_1/a", "lattice_lengths_A": [5.209, 5.209, 11.305], "face": "(112)", "cells_in_the_ending": 1, "outer_planes_before_relaxing": "O, O₂ at 1.0 Å, Ca₂Mo₂O at 1.7 Å, O at 2.0 Å", "on_the_relaxed_bare_face": "each element's outermost atom lies at a depth of 0.0 Å for O, 1.7 Å for Mo and 1.8 Å for Ca", "hse06_gap_eV": 4.82, "r2scan_rvv10_gap_without_spin_orbit_coupling_eV": 3.75, "spin_orbit_coupling_included": true, "bare_ionisation_energy_eV": 8.45, "bare_electron_affinity_eV": 3.63}, "film": {"formula": "TeO2", "space_group": "P4_12_12", "lattice_lengths_A": [4.776, 4.776, 7.6], "face": "(110)", "cells_in_the_ending": 1, "outer_planes_before_relaxing": "Te₂, O₂ at 0.4 Å, O₂ at 1.3 Å, O₂ at 2.0 Å (the cut goes through a plane of Te₄, and leaves it partly filled, with Te₂)", "on_the_relaxed_bare_face": "each element's outermost atom lies at a depth of 0.0 Å for O and 0.4 Å for Te", "note": "The lattice lengths are the unstrained crystal's, and the bare levels the strained film's.", "hse06_gap_eV": 4.13, "r2scan_rvv10_gap_without_spin_orbit_coupling_eV": 3.46, "spin_orbit_coupling_included": true, "bare_ionisation_energy_eV": 6.06, "bare_electron_affinity_eV": 1.93}, "fit": "1 cell of TeO₂(110) on 1 of CaMoO₄(112), with [1-10] along [11-1], in 49.7 Å² and 144 atoms; the film is strained by −0.1% and −3.1% in the plane and +1.1% along its normal", "values": {"valence_offset_eV": 1.0, "conduction_offset_eV": 0.3, "work_of_separation_J_per_m2": 0.69, "shortest_distance_across_A": 2.28, "interface_dipole_eV": -1.4, "alignment": "staggered (type II), with the lower conduction edge in CaMoO₄ and the higher valence edge in TeO₂"}, "standard_errors": {}, "definitions": {"valence_offset_eV": "The film's valence edge less the substrate's.", "conduction_offset_eV": "The film's conduction edge less the substrate's.", "work_of_separation_J_per_m2": "The energy to part the interface into two relaxed slabs, with the film still strained.", "shortest_distance_across_A": "The shortest distance between an atom of the substrate and one of the film.", "interface_dipole_eV": "How far joining raises the film's levels against the substrate's, from where a common vacuum level puts them."}, "search": ["the learned potential PET-MAD, with D3's dispersion, relaxed 64 placings of 2 pairs of endings, and has a work of separation of 0.70 J/m² for this one", "CaMoO₄ ends, before relaxing and in one cell of its face, in O, O₂ at 1.0 Å, Ca₂Mo₂O at 1.7 Å, O at 2.0 Å", "TeO₂ ends, before relaxing and in one cell of its face, in Te₂, O₂ at 0.4 Å, O₂ at 1.3 Å, O₂ at 2.0 Å (the cut goes through a plane of Te₄, and leaves it partly filled, with Te₂)", "TeO₂ is chiral, and the search may have laid it in either hand"], "other_endings": ["in the same DFT with TeO₂ ending in O, Te₂ at 0.5 Å, O at 0.8 Å, O₂ at 1.7 Å (the cut goes through a plane of TeO₂, and leaves it partly filled, with O), which ranks 0.10 J/m² behind: valence offset +1.50 eV, conduction offset +0.80 eV, dipole −0.44 eV and work of separation 0.67 J/m², with a bare ionisation energy of 6.51 eV for TeO₂ and Te–O nearest across (its joined cell's furthest atom, of O, moved 1.50 Å; less sure, for a rearranged joined cell)"], "bonding": "shortest distance across 2.28 Å (O–Ca, the film's atom first); contacts within 1.17 times their covalent radii and 0.7 Å of both atoms' shortest: O–Ca 4.0 per nm² at 2.28–2.50 Å", "structure": {"cell_A": [[6.747, 0.0, 0.0], [0.0, 7.367, 0.0], [0.0, 0.0, 53.76]], "symbols": "O O O O Ca Ca Mo Mo O O O O O O O O Ca Ca Mo Mo O O O O O O O O Ca Ca Mo Mo O O O O O O O O Ca Ca Mo Mo O O O O O O O O Ca Ca Mo Mo O O O O O O O O Ca Ca Mo Mo O O O O Te Te O O O O O O O O Te Te Te Te O O O O O O O O Te Te Te Te O O O O O O O O Te Te Te Te O O O O O O O O Te Te Te Te O O O O O O O O Te Te Te Te O O O O O O O O Te Te", "substrate_atoms": 72, "positions_from_the_learned_potential_A": [[0.28, 5.67, 6.55], [3.98, 5.95, 7.43], [1.81, 0.42, 7.64], [4.41, 1.51, 7.83], [6.72, 1.69, 8.4], [3.58, 3.76, 8.36], [0.09, 5.46, 8.21], [3.43, 0.05, 8.21], [5.88, 3.93, 8.39], [1.69, 5.05, 8.92], [6.15, 6.93, 9.01], [2.09, 2.25, 9.59], [3.43, 7.1, 9.98], [6.05, 2.2, 10.56], [3.88, 4.05, 10.66], [6.46, 5.12, 11.09], [2.08, 5.55, 11.31], [5.43, 7.33, 11.32], [2.09, 1.85, 11.33], [5.47, 3.67, 11.36], [1.09, 0.39, 11.56], [3.68, 1.53, 12.04], [1.45, 3.29, 12.14], [4.1, 5.85, 12.69], [5.43, 3.36, 13.1], [1.35, 5.91, 13.64], [5.85, 0.33, 13.75], [1.7, 1.46, 14.18], [4.09, 1.84, 14.44], [0.71, 3.68, 14.44], [4.09, 5.53, 14.44], [0.71, -0.0, 14.44], [3.1, 4.07, 14.69], [5.69, 5.2, 15.13], [3.45, 6.98, 15.24], [6.11, 2.17, 15.77], [0.7, 7.04, 16.19], [3.36, 2.23, 16.72], [1.12, 4.01, 16.83], [3.71, 5.14, 17.27], [6.1, 5.53, 17.52], [2.72, -0.0, 17.52], [6.1, 1.84, 17.52], [2.72, 3.68, 17.52], [5.11, 0.38, 17.78], [0.96, 1.51, 18.22], [5.47, 3.3, 18.33], [1.38, 5.85, 18.86], [2.71, 3.36, 19.27], [5.39, 5.91, 19.82], [3.15, 0.33, 19.93], [5.73, 1.46, 20.41], [1.36, 1.86, 20.62], [4.74, 3.67, 20.62], [1.36, 5.52, 20.6], [4.74, 7.36, 20.62], [0.38, 4.08, 20.9], [2.97, 5.18, 21.28], [0.78, 6.98, 21.44], [3.32, 2.2, 21.98], [4.73, 7.0, 22.37], [0.7, 2.23, 22.97], [5.15, 4.14, 23.03], [1.01, 5.17, 23.61], [3.34, 5.48, 23.57], [0.07, 0.08, 23.67], [3.32, 1.85, 23.73], [6.73, 3.7, 23.74], [2.44, 0.34, 24.15], [4.95, 1.54, 24.25], [2.79, 3.29, 24.64], [6.59, 3.42, 25.43], [5.23, 2.55, 46.72], [2.04, 1.03, 46.75], [4.16, 1.01, 46.49], [6.74, 1.58, 47.21], [2.1, 2.53, 45.63], [1.62, 7.0, 45.6], [4.91, 5.8, 44.79], [5.68, 2.91, 44.9], [3.3, 3.96, 43.72], [0.66, 4.82, 44.05], [5.34, 4.46, 43.62], [2.04, 2.56, 43.49], [1.87, 6.19, 43.58], [5.33, 0.55, 43.41], [0.59, 0.13, 43.03], [3.23, 1.09, 43.34], [5.63, 1.95, 42.14], [4.86, 6.52, 42.17], [1.62, 5.61, 41.53], [2.33, 2.79, 41.4], [6.65, 3.85, 40.45], [4.02, 4.67, 40.46], [1.96, 4.26, 40.25], [5.45, 2.42, 40.1], [5.21, 6.1, 40.1], [1.96, 0.58, 39.95], [4.02, 0.17, 39.74], [6.65, 0.98, 39.74], [2.33, 2.01, 38.75], [1.62, 6.5, 38.76], [4.98, 5.69, 38.03], [5.68, 2.81, 38.02], [3.27, 3.85, 37.04], [0.65, 4.67, 37.05], [5.34, 4.26, 36.83], [2.08, 2.42, 36.68], [1.84, 6.1, 36.69], [5.33, 0.58, 36.53], [0.65, 0.17, 36.33], [3.27, 0.98, 36.32], [5.7, 2.01, 35.33], [4.99, 6.5, 35.35], [1.61, 5.69, 34.62], [2.3, 2.81, 34.6], [6.65, 3.85, 33.62], [4.02, 4.67, 33.63], [1.96, 4.26, 33.42], [5.45, 2.42, 33.27], [5.21, 6.1, 33.27], [1.96, 0.58, 33.11], [4.02, 0.17, 32.91], [6.65, 0.98, 32.91], [2.3, 1.89, 31.79], [1.57, 6.43, 32.03], [5.05, 5.63, 31.22], [5.84, 2.84, 31.2], [3.38, 3.77, 30.37], [0.72, 4.72, 30.08], [5.36, 4.22, 29.96], [2.12, 2.48, 29.74], [1.9, 6.2, 29.92], [5.39, 0.73, 29.77], [0.66, 0.26, 29.74], [3.31, 1.08, 29.29], [5.77, 2.09, 28.59], [5.12, 6.66, 28.38], [1.8, 6.11, 27.89], [2.6, 3.35, 27.77], [6.11, 6.72, 25.73], [3.71, 5.53, 26.04], [1.98, 4.69, 26.64], [4.6, 7.23, 26.6]], "relaxed_positions_A": [[0.28, 5.67, 6.55], [3.98, 5.95, 7.43], [1.81, 0.42, 7.64], [4.41, 1.51, 7.83], [6.72, 1.69, 8.4], [3.58, 3.76, 8.36], [0.09, 5.46, 8.21], [3.43, 0.05, 8.21], [5.88, 3.93, 8.39], [1.69, 5.05, 8.92], [6.15, 6.93, 9.01], [2.09, 2.25, 9.59], [3.43, 7.1, 9.98], [6.05, 2.2, 10.56], [3.88, 4.05, 10.66], [6.46, 5.12, 11.09], [2.08, 5.55, 11.31], [5.43, 7.33, 11.32], [2.09, 1.85, 11.33], [5.47, 3.67, 11.36], [1.09, 0.39, 11.56], [3.68, 1.53, 12.04], [1.45, 3.29, 12.14], [4.1, 5.85, 12.69], [5.43, 3.36, 13.1], [1.35, 5.91, 13.64], [5.85, 0.33, 13.75], [1.7, 1.46, 14.18], [4.09, 1.84, 14.44], [0.71, 3.68, 14.44], [4.09, 5.53, 14.44], [0.71, 0.0, 14.44], [3.1, 4.07, 14.69], [5.69, 5.2, 15.13], [3.45, 6.98, 15.24], [6.11, 2.17, 15.77], [0.7, 7.04, 16.19], [3.36, 2.23, 16.72], [1.12, 4.01, 16.83], [3.71, 5.14, 17.27], [6.1, 5.53, 17.52], [2.72, 0.0, 17.52], [6.1, 1.84, 17.52], [2.72, 3.68, 17.52], [5.11, 0.38, 17.78], [0.96, 1.51, 18.22], [5.47, 3.3, 18.33], [1.38, 5.85, 18.86], [2.71, 3.36, 19.27], [5.39, 5.91, 19.81], [3.14, 0.32, 19.92], [5.73, 1.45, 20.39], [1.37, 1.85, 20.63], [4.75, 3.68, 20.63], [1.37, 5.52, 20.6], [4.75, 7.36, 20.62], [0.38, 4.07, 20.89], [2.97, 5.18, 21.28], [0.77, 6.98, 21.43], [3.35, 2.19, 21.94], [4.74, 7.01, 22.36], [0.7, 2.22, 22.94], [5.16, 4.15, 23.0], [1.02, 5.18, 23.58], [3.36, 5.49, 23.59], [0.1, 0.08, 23.69], [3.35, 1.85, 23.7], [6.75, 3.7, 23.71], [2.46, 0.35, 24.13], [4.98, 1.56, 24.23], [2.8, 3.29, 24.58], [6.59, 3.43, 25.4], [5.23, 2.53, 46.7], [2.04, 1.01, 46.73], [4.17, 0.99, 46.47], [6.74, 1.56, 47.19], [2.1, 2.51, 45.61], [1.62, 6.98, 45.58], [4.92, 5.78, 44.77], [5.68, 2.89, 44.88], [3.3, 3.94, 43.69], [0.66, 4.8, 44.03], [5.34, 4.44, 43.6], [2.04, 2.54, 43.47], [1.87, 6.17, 43.56], [5.33, 0.53, 43.39], [0.59, 0.11, 43.01], [3.23, 1.07, 43.31], [5.64, 1.93, 42.12], [4.86, 6.5, 42.15], [1.62, 5.59, 41.51], [2.33, 2.77, 41.38], [6.65, 3.83, 40.43], [4.02, 4.65, 40.44], [1.97, 4.24, 40.23], [5.46, 2.4, 40.08], [5.21, 6.08, 40.08], [1.96, 0.56, 39.92], [4.03, 0.15, 39.72], [6.65, 0.96, 39.72], [2.33, 1.99, 38.73], [1.62, 6.48, 38.74], [4.98, 5.67, 38.01], [5.68, 2.79, 37.99], [3.28, 3.83, 37.02], [0.65, 4.65, 37.03], [5.34, 4.24, 36.81], [2.08, 2.4, 36.66], [1.84, 6.08, 36.66], [5.33, 0.56, 36.51], [0.65, 0.15, 36.31], [3.27, 0.96, 36.3], [5.71, 1.99, 35.31], [4.99, 6.48, 35.32], [1.61, 5.67, 34.59], [2.31, 2.79, 34.58], [6.65, 3.83, 33.6], [4.02, 4.65, 33.61], [1.97, 4.24, 33.39], [5.46, 2.4, 33.25], [5.21, 6.08, 33.25], [1.96, 0.56, 33.09], [4.03, 0.15, 32.89], [6.65, 0.96, 32.89], [2.29, 1.87, 31.77], [1.58, 6.42, 32.01], [5.05, 5.62, 31.18], [5.84, 2.82, 31.16], [3.38, 3.75, 30.35], [0.71, 4.72, 30.06], [5.35, 4.21, 29.94], [2.11, 2.47, 29.75], [1.88, 6.19, 29.92], [5.39, 0.72, 29.75], [0.64, 0.24, 29.76], [3.27, 1.07, 29.26], [5.75, 2.0, 28.5], [5.1, 6.62, 28.39], [1.72, 6.14, 27.88], [2.58, 3.4, 27.76], [6.09, 6.73, 25.72], [3.69, 5.57, 26.07], [1.96, 4.74, 26.65], [4.61, 7.25, 26.64]], "largest_force_eV_per_A": 0.12}, "notes_on_the_results": {"warnings": ["TeO₂'s bare levels, and so the dipole, are those of its partly filled plane, and may be far from a real surface's. So may the line-up, where the crystals hardly bond.", "The joined cell has rearranged, moving an atom of O in TeO₂ by 3.1 Å, and another search could end elsewhere."]}, "run_times": ["structure search with the learned potential PET-MAD and D3 (144 atoms): 569 s on 16 vCPUs (Intel Xeon).", "r²SCAN+rVV10 potentials and edges of a bulk crystal in our DFT code, 2 runs (12 atoms): 5 to 6 s each on 16 vCPUs (AMD EPYC).", "HSE06 band edges of a bulk crystal in our DFT code, 2 runs (12 atoms): 10 s each on 16 vCPUs (AMD EPYC).", "r²SCAN+rVV10 relaxation of a slab in our DFT code, 5 runs (72 to 144 atoms): 91 to 983 s each on 16 vCPUs (Intel Xeon).", "r²SCAN+rVV10 single point of a slab in our DFT code, 5 runs (72 to 144 atoms): 49 to 312 s each on 16 vCPUs (Intel Xeon)."]}